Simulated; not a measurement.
{"material": "Pm-3m BaZrO₃(100) on Pbam PbZrO₃(001)", "family": "junctions of semiconductors and insulators", "design": {"substrate": "PbZrO3", "film": "BaZrO3", "fit": 1}, "method": "One abrupt interface between two stoichiometric slabs in vacuum, at 0 K, with the film strained to the substrate. Indices are on the axes of each space group's standard setting. Each crystal was relaxed beforehand in r²SCAN+rVV10 in VASP. The learned potential PET-MAD ranked its faces and endings, and with D3 chose the arrangement, and but for magnetic metals and some other magnets set the film's thinning and inner displacements and each slab's far face, which DFT holds as they are. r²SCAN+rVV10 in our DFT code (PAW, 480 eV, dipole correction) relaxed up to 6 Å on each side of the interface, and the same atoms of each slab alone, for up to three pairs of endings. The values are those of the pair with the highest work of separation less the cost of its two cuts, which is the potential's less what the bare slabs gain in DFT. Band edges are those of the unstrained bulk crystals in HSE06, plus any spin–orbit shift from r²SCAN in VASP, lined up by the atoms' potentials in each slab's middle, and followed to the interface along any field there.", "check_against_measurements": {"summary": "The valence offsets were compared with published measurements on 103 pairs, whatever face was measured, and the conduction offsets on 40, many of them derived from measured gaps. They were 0.91 and 0.93 eV off (root mean square). Half of the valence offsets were within 0.38 eV, but 19 missed by over 1 eV, and the worst by 3.9 eV. Sorted afterwards, those with a face that is said to be made neutral by a partly filled plane, or with a warning of a field, did no better than predicting no change, and those with a gap of over 6 eV were about 1.2 eV off. The work and the dipole are unchecked. About a fifth of the library was added after this comparison: most of its magnets, ordered alloys and semimetals, every crystal of over 24 atoms, and those with Pr, Nd or a noble gas.", "properties": {"valence offset": {"bar": "missed, with a mean error in a change of 0.92 eV, against a bar of 0.35 and 1.76 for predicting no change", "least_change_taken_as_resolved": "0.95 eV"}, "conduction offset": {"bar": "missed, with a mean error in a change of 0.70 eV, against a bar of 0.35 and 1.42 for predicting no change", "least_change_taken_as_resolved": "0.95 eV"}}}, "warnings": ["Only those faces of PbZrO₃ that have small cells were tried, so it may have one of lower energy.", "Nothing tests how far the two crystals would react in time, or whether this interface could be grown. Other faces, endings or oxygen contents can give very different values."], "substrate": {"formula": "PbZrO3", "space_group": "Pbam", "lattice_lengths_A": [5.88, 11.804, 8.193], "face": "(001)", "cells_in_the_ending": 1, "outer_planes_before_relaxing": "O₄, Zr₄O₄ at 0.5 Å, Pb₄O₄ at 2.4 Å", "on_the_relaxed_bare_face": "each element's outermost atom lies at a depth of 0.0 Å for O, 0.4 Å for Zr and 2.2 Å for Pb", "hse06_gap_eV": 3.53, "r2scan_rvv10_gap_without_spin_orbit_coupling_eV": 3.12, "spin_orbit_coupling_included": true, "bare_ionisation_energy_eV": 5.81, "bare_electron_affinity_eV": 2.28}, "film": {"formula": "BaZrO3", "space_group": "Pm-3m", "lattice_lengths_A": [4.195, 4.195, 4.195], "face": "(100)", "cells_in_the_ending": 1, "outer_planes_before_relaxing": "BaO, ZrO₂ at 2.1 Å", "on_the_relaxed_bare_face": "each element's outermost atom lies at a depth of 0.0 Å for O, 0.1 Å for Ba and 2.0 Å for Zr", "note": "The lattice lengths are the unstrained crystal's, and the bare levels the strained film's.", "hse06_gap_eV": 4.68, "r2scan_rvv10_gap_without_spin_orbit_coupling_eV": 3.74, "spin_orbit_coupling_included": true, "bare_ionisation_energy_eV": 4.72, "bare_electron_affinity_eV": 0.04}, "fit": "4 cells of BaZrO₃(100) on 1 of PbZrO₃(001), with [011] along [100], in 69.4 Å² and 220 atoms; the film is strained by −0.5% and −0.9% in the plane and +0.6% along its normal", "values": {"valence_offset_eV": -0.6, "conduction_offset_eV": 0.55, "work_of_separation_J_per_m2": 2.69, "shortest_distance_across_A": 2.1, "interface_dipole_eV": -1.69, "alignment": "straddling (type I), with the lower conduction edge in PbZrO₃ and the higher valence edge in PbZrO₃"}, "standard_errors": {"work_of_separation_J_per_m2": 0.02, "valence_offset_eV": 0.01, "conduction_offset_eV": 0.01}, "definitions": {"valence_offset_eV": "The film's valence edge less the substrate's.", "conduction_offset_eV": "The film's conduction edge less the substrate's.", "work_of_separation_J_per_m2": "The energy to part the interface into two relaxed slabs, with the film still strained.", "shortest_distance_across_A": "The shortest distance between an atom of the substrate and one of the film.", "interface_dipole_eV": "How far joining raises the film's levels against the substrate's, from where a common vacuum level puts them.", "standard_errors": "Rough allowances for tied endings, a field in a slab, charge in r²SCAN's bands or a semimetal's gap on the k-mesh. They aren't statistical, and leave out the method's own error."}, "search": ["the learned potential PET-MAD, with D3's dispersion, relaxed 48 placings of 6 pairs of endings, and has a work of separation of 2.71 J/m² for this one", "PbZrO₃ ends, before relaxing and in one cell of its face, in O₄, Zr₄O₄ at 0.5 Å, Pb₄O₄ at 2.4 Å", "BaZrO₃ ends, before relaxing and in one cell of its face, in BaO, ZrO₂ at 2.1 Å"], "other_endings": ["in the same DFT with PbZrO₃ ending in Zr₄O₄, O₄ at 0.5 Å, Pb₄O₄ at 2.3 Å, which ranks 0.04 J/m² behind: valence offset −0.63 eV, conduction offset +0.52 eV, dipole −1.69 eV and work of separation 2.65 J/m², with a bare ionisation energy of 5.78 eV for PbZrO₃ and O–Zr nearest across (its joined cell's furthest atom, of O, moved 0.17 Å)", "in the same DFT with BaZrO₃ ending in ZrO₂, BaO at 2.1 Å, which ranks 0.51 J/m² behind: valence offset −0.75 eV, conduction offset +0.39 eV, dipole −0.20 eV and work of separation 2.20 J/m², with a bare ionisation energy of 6.37 eV for BaZrO₃ and Zr–O nearest across (its joined cell's furthest atom, of O, moved 0.62 Å)", "another pair of endings ties with the first, in this ranking or in the potential's alone, so its values could have come first"], "bonding": "shortest distance across 2.10 Å (O–Zr, the film's atom first); contacts within 1.17 times their covalent radii and 0.7 Å of both atoms' shortest: O–Zr 5.8 per nm² at 2.10 Å, Ba–O 23.0 per nm² at 2.76–3.21 Å", "structure": {"cell_A": [[5.88, 0.0, 0.0], [0.0, 11.804, 0.0], [0.0, 0.0, 57.6]], "symbols": "Pb Pb Pb Pb O O O O O O O O Zr Zr Zr Zr O O O O Pb Pb Pb Pb O O O O O O O O Zr Zr Zr Zr O O O O Pb Pb Pb Pb O O O O O O O O Zr Zr Zr Zr O O O O Pb Pb Pb Pb O O O O O O O O Zr Zr Zr Zr O O O O Pb Pb Pb Pb O O O O O O O O Zr Zr Zr Zr O O O O Pb Pb Pb Pb O O O O O O O O Zr Zr Zr Zr O O O O Zr O O Ba O Zr O O Ba O Zr O O Ba O Zr O O Ba O Zr O O Ba O Zr O O Ba O Zr O O Ba O Zr O O Ba O Zr O O Ba O Zr O O Ba O Zr O O Ba O Zr O O Ba O Zr O O Ba O Zr O O Ba O Zr O O Ba O Zr O O Ba O Zr O O Ba O Zr O O Ba O Zr O O Ba O Zr O O Ba O", "substrate_atoms": 120, "positions_from_the_learned_potential_A": [[0.82, 1.59, 6.9], [4.79, 10.03, 7.24], [3.76, 4.32, 6.9], [1.85, 7.67, 7.24], [1.24, 9.85, 7.21], [4.61, 2.26, 7.37], [4.18, 7.85, 7.21], [1.67, 3.64, 7.37], [0.28, 0.32, 8.79], [3.23, 5.58, 8.8], [0.26, 6.09, 9.04], [3.19, 11.62, 9.03], [4.49, 7.27, 9.17], [1.43, 4.41, 9.3], [4.36, 1.49, 9.31], [1.54, 10.44, 9.17], [5.47, 9.19, 9.31], [0.03, 3.01, 9.81], [2.97, 2.89, 9.81], [2.53, 8.52, 9.31], [1.24, 1.54, 11.29], [4.63, 10.25, 11.31], [4.18, 4.36, 11.29], [1.69, 7.46, 11.3], [1.18, 10.56, 11.23], [4.71, 1.02, 11.31], [4.12, 7.15, 11.23], [1.77, 4.88, 11.32], [0.18, 2.82, 13.08], [5.7, 8.99, 13.08], [2.76, 8.72, 13.08], [3.12, 3.09, 13.08], [1.42, 4.43, 13.34], [4.46, 7.37, 13.34], [1.52, 10.34, 13.34], [4.36, 1.47, 13.34], [0.0, 5.9, 13.52], [2.94, 0.0, 13.52], [0.0, 0.0, 13.73], [2.94, 5.9, 13.73], [1.19, 1.45, 15.39], [4.69, 10.35, 15.39], [4.13, 4.45, 15.39], [1.75, 7.35, 15.39], [1.32, 9.95, 15.39], [4.56, 1.86, 15.39], [4.26, 7.76, 15.39], [1.62, 4.04, 15.39], [0.0, 0.0, 17.04], [2.94, 5.9, 17.04], [0.0, 5.9, 17.25], [2.94, 0.0, 17.25], [4.46, 7.37, 17.43], [1.42, 4.43, 17.43], [4.36, 1.47, 17.43], [1.52, 10.34, 17.43], [5.7, 8.99, 17.7], [0.18, 2.82, 17.7], [3.12, 3.09, 17.7], [2.76, 8.72, 17.7], [1.23, 1.52, 19.48], [4.65, 10.28, 19.48], [4.17, 4.38, 19.48], [1.71, 7.42, 19.48], [1.18, 10.69, 19.48], [4.7, 1.11, 19.48], [4.12, 7.01, 19.48], [1.76, 4.79, 19.48], [0.18, 2.82, 21.27], [5.7, 8.99, 21.27], [2.76, 8.72, 21.27], [3.12, 3.09, 21.27], [1.42, 4.43, 21.53], [4.46, 7.37, 21.53], [1.52, 10.34, 21.53], [4.36, 1.47, 21.53], [0.0, 5.9, 21.72], [2.94, 0.0, 21.72], [0.0, 0.0, 21.92], [2.94, 5.9, 21.92], [1.19, 1.45, 23.58], [4.69, 10.35, 23.58], [4.13, 4.45, 23.58], [1.75, 7.35, 23.58], [1.32, 9.95, 23.58], [4.56, 1.86, 23.58], [4.26, 7.76, 23.58], [1.62, 4.04, 23.58], [0.0, 0.0, 25.24], [2.94, 5.9, 25.24], [5.88, 5.9, 25.46], [2.94, 11.8, 25.46], [4.46, 7.37, 25.62], [1.42, 4.43, 25.62], [4.36, 1.47, 25.62], [1.52, 10.34, 25.62], [5.69, 8.99, 25.89], [0.2, 2.81, 25.89], [3.13, 3.09, 25.89], [2.75, 8.71, 25.89], [1.2, 1.54, 27.71], [4.68, 10.28, 27.71], [4.14, 4.37, 27.71], [1.74, 7.44, 27.71], [1.19, 10.66, 27.67], [4.7, 1.14, 27.67], [4.12, 7.05, 27.67], [1.76, 4.76, 27.67], [0.14, 2.85, 29.57], [5.75, 8.94, 29.57], [2.8, 8.76, 29.58], [3.08, 3.04, 29.58], [1.46, 4.46, 29.74], [4.42, 7.34, 29.74], [1.48, 10.36, 29.74], [4.4, 1.44, 29.74], [5.88, 5.9, 29.91], [2.94, 11.8, 29.91], [5.88, 11.8, 30.02], [2.94, 5.9, 30.02], [1.47, 4.43, 50.67], [0.0, 2.95, 50.7], [0.0, 5.9, 50.7], [4.41, 4.43, 48.74], [1.47, 4.42, 48.67], [1.46, 4.43, 46.55], [0.0, 2.95, 46.56], [5.88, 5.9, 46.56], [4.41, 4.43, 44.46], [1.47, 4.43, 44.46], [1.47, 4.43, 42.36], [5.88, 2.95, 42.36], [5.88, 5.9, 42.36], [4.41, 4.43, 40.25], [1.47, 4.43, 40.25], [1.47, 4.43, 38.14], [5.88, 2.95, 38.14], [5.88, 5.9, 38.14], [4.41, 4.44, 36.04], [1.47, 4.47, 36.04], [1.47, 4.42, 33.94], [5.86, 2.96, 34.02], [0.02, 5.92, 33.87], [4.4, 4.43, 31.85], [1.46, 4.25, 31.83], [1.47, 10.33, 50.67], [0.0, 8.85, 50.7], [0.0, 11.8, 50.7], [4.41, 10.33, 48.74], [1.47, 10.33, 48.67], [1.46, 10.33, 46.55], [0.0, 8.85, 46.56], [5.88, 0.0, 46.56], [4.41, 10.33, 44.46], [1.47, 10.33, 44.46], [1.47, 10.33, 42.36], [5.88, 8.85, 42.36], [5.88, 0.0, 42.36], [4.41, 10.33, 40.25], [1.47, 10.33, 40.25], [1.47, 10.33, 38.14], [5.88, 8.85, 38.14], [5.88, 0.0, 38.14], [4.41, 10.34, 36.04], [1.47, 10.38, 36.04], [1.47, 10.32, 33.94], [5.86, 8.87, 34.02], [0.02, 0.02, 33.86], [4.43, 10.33, 31.85], [1.48, 10.15, 31.83], [4.41, 7.38, 50.67], [2.94, 5.9, 50.7], [2.94, 8.85, 50.7], [1.47, 7.38, 48.74], [4.41, 7.38, 48.67], [4.4, 7.38, 46.55], [2.94, 5.9, 46.56], [2.94, 8.85, 46.56], [1.47, 7.38, 44.46], [4.41, 7.38, 44.46], [4.41, 7.38, 42.36], [2.94, 5.9, 42.36], [2.94, 8.85, 42.36], [1.47, 7.38, 40.25], [4.41, 7.38, 40.25], [4.41, 7.38, 38.14], [2.94, 5.9, 38.14], [2.94, 8.85, 38.14], [1.47, 7.38, 36.04], [4.41, 7.32, 36.04], [4.41, 7.39, 33.94], [2.96, 5.88, 33.86], [2.91, 8.83, 34.02], [1.49, 7.38, 31.85], [4.42, 7.55, 31.83], [4.41, 1.47, 50.67], [2.94, 11.8, 50.7], [2.94, 2.95, 50.7], [1.47, 1.48, 48.74], [4.41, 1.47, 48.67], [4.4, 1.48, 46.55], [2.94, 11.8, 46.56], [2.94, 2.95, 46.56], [1.47, 1.48, 44.46], [4.41, 1.48, 44.46], [4.41, 1.48, 42.36], [2.94, 0.0, 42.36], [2.94, 2.95, 42.36], [1.47, 1.48, 40.25], [4.41, 1.48, 40.25], [4.41, 1.48, 38.14], [2.94, 0.0, 38.14], [2.94, 2.95, 38.14], [1.47, 1.48, 36.04], [4.41, 1.42, 36.04], [4.41, 1.49, 33.94], [2.96, 11.78, 33.87], [2.92, 2.93, 34.02], [1.46, 1.48, 31.85], [4.4, 1.65, 31.83]], "relaxed_positions_A": [[0.82, 1.59, 6.9], [4.79, 10.03, 7.24], [3.76, 4.32, 6.9], [1.85, 7.67, 7.24], [1.24, 9.85, 7.21], [4.61, 2.26, 7.37], [4.18, 7.85, 7.21], [1.67, 3.64, 7.37], [0.28, 0.32, 8.79], [3.23, 5.58, 8.8], [0.26, 6.09, 9.04], [3.19, 11.62, 9.03], [4.49, 7.27, 9.17], [1.43, 4.41, 9.3], [4.36, 1.49, 9.31], [1.54, 10.44, 9.17], [5.47, 9.19, 9.31], [0.03, 3.01, 9.81], [2.97, 2.89, 9.81], [2.53, 8.52, 9.31], [1.24, 1.54, 11.29], [4.63, 10.25, 11.31], [4.18, 4.36, 11.29], [1.69, 7.46, 11.3], [1.18, 10.56, 11.23], [4.71, 1.02, 11.31], [4.12, 7.15, 11.23], [1.77, 4.88, 11.32], [0.18, 2.82, 13.08], [5.7, 8.99, 13.08], [2.76, 8.72, 13.08], [3.12, 3.09, 13.08], [1.42, 4.43, 13.34], [4.46, 7.37, 13.34], [1.52, 10.34, 13.34], [4.36, 1.47, 13.34], [0.0, 5.9, 13.52], [2.94, 0.0, 13.52], [0.0, 0.0, 13.73], [2.94, 5.9, 13.73], [1.19, 1.45, 15.39], [4.69, 10.35, 15.39], [4.13, 4.45, 15.39], [1.75, 7.35, 15.39], [1.32, 9.95, 15.39], [4.56, 1.86, 15.39], [4.26, 7.76, 15.39], [1.62, 4.04, 15.39], [0.0, 0.0, 17.04], [2.94, 5.9, 17.04], [0.0, 5.9, 17.25], [2.94, 0.0, 17.25], [4.46, 7.37, 17.43], [1.42, 4.43, 17.43], [4.36, 1.47, 17.43], [1.52, 10.34, 17.43], [5.7, 8.99, 17.7], [0.18, 2.82, 17.7], [3.12, 3.09, 17.7], [2.76, 8.72, 17.7], [1.23, 1.52, 19.48], [4.65, 10.28, 19.48], [4.17, 4.38, 19.48], [1.71, 7.42, 19.48], [1.18, 10.69, 19.48], [4.7, 1.11, 19.48], [4.12, 7.01, 19.48], [1.76, 4.79, 19.48], [0.18, 2.82, 21.27], [5.7, 8.99, 21.27], [2.76, 8.72, 21.27], [3.12, 3.09, 21.27], [1.42, 4.43, 21.53], [4.46, 7.37, 21.53], [1.52, 10.34, 21.53], [4.36, 1.47, 21.53], [0.0, 5.9, 21.72], [2.94, 0.0, 21.72], [0.0, 0.0, 21.92], [2.94, 5.9, 21.92], [1.19, 1.45, 23.58], [4.69, 10.35, 23.58], [4.13, 4.45, 23.58], [1.75, 7.35, 23.58], [1.32, 9.95, 23.58], [4.56, 1.86, 23.58], [4.26, 7.76, 23.58], [1.62, 4.04, 23.58], [0.0, 0.0, 25.24], [2.94, 5.9, 25.24], [5.88, 5.9, 25.47], [2.94, 11.8, 25.47], [4.46, 7.37, 25.62], [1.42, 4.43, 25.62], [4.36, 1.47, 25.62], [1.52, 10.33, 25.62], [5.68, 9.0, 25.89], [0.2, 2.8, 25.89], [3.14, 3.1, 25.89], [2.74, 8.71, 25.89], [1.21, 1.52, 27.7], [4.68, 10.29, 27.7], [4.15, 4.38, 27.7], [1.73, 7.42, 27.7], [1.18, 10.67, 27.67], [4.71, 1.13, 27.67], [4.12, 7.03, 27.67], [1.77, 4.77, 27.67], [0.15, 2.85, 29.57], [5.74, 8.95, 29.58], [2.8, 8.75, 29.58], [3.09, 3.05, 29.58], [1.46, 4.46, 29.74], [4.42, 7.35, 29.74], [1.48, 10.36, 29.74], [4.4, 1.45, 29.74], [5.88, 5.9, 29.91], [2.94, 11.81, 29.91], [5.88, 11.8, 30.03], [2.94, 5.9, 30.03], [1.47, 4.42, 50.67], [0.0, 2.95, 50.71], [0.0, 5.9, 50.7], [4.41, 4.43, 48.75], [1.47, 4.42, 48.68], [1.46, 4.43, 46.56], [0.0, 2.95, 46.56], [5.88, 5.9, 46.56], [4.41, 4.43, 44.47], [1.47, 4.43, 44.47], [1.47, 4.43, 42.36], [5.88, 2.95, 42.36], [5.88, 5.9, 42.36], [4.41, 4.43, 40.25], [1.47, 4.43, 40.25], [1.47, 4.43, 38.14], [5.88, 2.95, 38.14], [5.88, 5.9, 38.14], [4.41, 4.43, 36.04], [1.47, 4.48, 36.04], [1.47, 4.42, 33.94], [5.87, 2.96, 34.03], [0.01, 5.92, 33.87], [4.4, 4.43, 31.85], [1.46, 4.25, 31.83], [1.47, 10.33, 50.67], [0.0, 8.85, 50.71], [0.0, 11.8, 50.7], [4.41, 10.33, 48.75], [1.47, 10.33, 48.68], [1.46, 10.33, 46.56], [0.0, 8.85, 46.56], [5.88, 0.0, 46.56], [4.41, 10.33, 44.47], [1.47, 10.33, 44.47], [1.47, 10.33, 42.36], [5.88, 8.85, 42.36], [5.88, 0.0, 42.36], [4.41, 10.33, 40.25], [1.47, 10.33, 40.25], [1.47, 10.33, 38.14], [5.88, 8.85, 38.14], [5.88, 0.0, 38.14], [4.41, 10.33, 36.04], [1.47, 10.38, 36.04], [1.47, 10.32, 33.94], [5.86, 8.87, 34.03], [0.02, 0.02, 33.86], [4.43, 10.33, 31.85], [1.48, 10.15, 31.83], [4.41, 7.38, 50.67], [2.94, 5.9, 50.71], [2.94, 8.85, 50.7], [1.47, 7.38, 48.75], [4.41, 7.38, 48.68], [4.41, 7.38, 46.56], [2.94, 5.9, 46.56], [2.94, 8.85, 46.56], [1.47, 7.38, 44.47], [4.41, 7.38, 44.47], [4.41, 7.38, 42.36], [2.94, 5.9, 42.36], [2.94, 8.85, 42.36], [1.47, 7.38, 40.25], [4.41, 7.38, 40.25], [4.41, 7.38, 38.14], [2.94, 5.9, 38.14], [2.94, 8.85, 38.14], [1.47, 7.38, 36.04], [4.41, 7.33, 36.04], [4.41, 7.39, 33.94], [2.96, 5.89, 33.86], [2.92, 8.83, 34.02], [1.49, 7.38, 31.85], [4.42, 7.56, 31.83], [4.41, 1.47, 50.67], [2.94, 11.8, 50.71], [2.94, 2.95, 50.7], [1.47, 1.48, 48.75], [4.41, 1.47, 48.68], [4.41, 1.47, 46.56], [2.94, 11.8, 46.56], [2.94, 2.95, 46.56], [1.47, 1.48, 44.47], [4.41, 1.48, 44.47], [4.41, 1.48, 42.36], [2.94, 0.0, 42.36], [2.94, 2.95, 42.36], [1.47, 1.48, 40.25], [4.41, 1.48, 40.25], [4.41, 1.48, 38.14], [2.94, 0.0, 38.14], [2.94, 2.95, 38.14], [1.47, 1.47, 36.04], [4.41, 1.42, 36.04], [4.41, 1.49, 33.94], [2.96, 11.79, 33.87], [2.92, 2.94, 34.02], [1.46, 1.48, 31.85], [4.4, 1.66, 31.83]], "largest_force_eV_per_A": 0.063}, "run_times": ["structure search with the learned potential PET-MAD and D3 (220 atoms): 497 s on 16 vCPUs (Intel Xeon).", "r²SCAN+rVV10 potentials and edges of a bulk crystal in our DFT code, 2 runs (5 to 40 atoms): 5 to 16 s each on 16 vCPUs (AMD EPYC, Intel Xeon).", "HSE06 band edges of a bulk crystal in our DFT code (40 atoms): 50 s on 60 vCPUs (AMD EPYC).", "HSE06 band edges of a bulk crystal in our DFT code (5 atoms): 5 s on 16 vCPUs (AMD EPYC).", "r²SCAN+rVV10 relaxation of a slab in our DFT code, 7 runs (100 to 220 atoms): 94 to 1,636 s each on 16 vCPUs (AMD EPYC).", "r²SCAN+rVV10 single point of a slab in our DFT code, 7 runs (100 to 220 atoms): 44 to 331 s each on 16 vCPUs (AMD EPYC)."]}